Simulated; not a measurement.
{"formula": "Sc2WRu3", "space_group": "P-3m1", "property": "orbital make-up of the electronic states", "method": {"name": "r²SCAN, with Löwdin's projections of the states", "program": "our DFT code", "known_error": "In our tests on 61 crystals, our DFT code and VASP agreed within 0.05 eV on a centre and 1 point on a share nine times in ten, but another choice of orbitals often changes a share by 10 to 60% of itself, and typically moves a centre by 0.1 eV, or by 0.3 for an early metal's d and 0.7 for a metal's p."}, "notes": ["Our DFT code projects the states on free atoms' orbitals, made orthogonal by Löwdin's method, and our own script averages over energy, so counts and shares are approximate.", "A shell's centre is the mean energy of the middle 80% of its filled states, over all its element's atoms, and its marks are the means around their 10% and 90% points. Its count includes its share of the bonds, so a formally empty shell has one too.", "Energies are from the Fermi level, and states are counted down to −12 eV, or −17 for Sc 3d and W 5d. A shell may have gaps between its marks, so its centre is a mean and needn't be a level. Weight in a distant band can pull a mark far out, and the centre too.", "Densities of states are of both spins, and are converged to about 5%, except beside narrow peaks and in dips. Those at the Fermi level are averaged over about 0.1 eV, so beside a steep edge they take in its tail.", "The rest of the states lies in shells that aren't named, such as most elements' outer s, or in no orbital, as between the atoms. Most metals' empty p shells aren't projected on, so their neighbours' counts and shares take in part of that weight.", "The d shell of Sc is wide enough to take in part of the neighbours' states, so its weight in the filled states and at the Fermi level can be too high.", "These states are calculated without spin–orbit coupling, which would split W 5d."], "caution": "The crystal's structure or ground state is in some doubt; see the notes after the results.", "structure": {"cell": {"a": 4.452, "c": 5.465}, "sites": [["Sc", "2d", "1/3", "2/3", 0.3371], ["W", "1a", 0, 0, 0], ["Ru", "1b", 0, 0, 0.5], ["Ru", "2d", "1/3", "2/3", 0.848]], "relaxed_in": "r²SCAN", "starting_structure": "a guess, made by putting other elements into another crystal's structure, and relaxing or resizing it with learned potentials"}, "values": {"filled_shells": {"Sc 3d": {"electrons_per_atom": 1.8, "centre_eV": -2.73, "lower_mark_eV": -4.7, "upper_mark_eV": -1.1}, "W 5d": {"electrons_per_atom": 4.7, "centre_eV": -3.47, "lower_mark_eV": -4.8, "upper_mark_eV": -1.2}, "Ru 4d": {"electrons_per_atom": 7.4, "centre_eV": -2.89, "lower_mark_eV": -4.6, "upper_mark_eV": -1.4}}, "states_at_the_fermi_level_per_eV_per_atom": 0.22, "mean_states_per_eV_per_atom_in_ranges_from_the_fermi_level": {"−1.5 to 0 eV": 0.53, "−0.3 to 0 eV": 0.21, "0 to 0.3 eV": 0.24, "0 to 1.5 eV": 1.01}, "shares_at_the_fermi_level_percent": {"Ru 4d": 35, "W 5d": 27, "Sc 3d": 19, "the rest": 19}, "states_at_the_fermi_level_per_eV_per_atom_of_its_element": {"Sc 3d": 0.12, "W 5d": 0.35, "Ru 4d": 0.15}}, "ground_state": {"method": "r²SCAN", "program": "our DFT code", "energy_above_hull_meV_per_atom": 6, "magnetic_order": "none"}, "notes_on_the_results": {"notes": ["Within 1.5 eV of the Fermi level the density of states, per eV and atom and averaged over about 0.1 eV, is highest (1.54) at +1.20 eV. Within 1.5 eV of the Fermi level it is lowest (0.21) at −0.10 eV.", "The remaining notes are on the crystal's structure and ground state.", "Learned potentials relaxed some other structures of this formula and put them higher, and DFT didn't calculate them, so one may still be lower."]}, "run_times": {"this_property": ["Our DFT code, r²SCAN single point with density of states (6 atoms, 567 k-points, 3,468-point k-mesh for the density of states): 10 s on 16 vCPUs (Intel Xeon)."]}}